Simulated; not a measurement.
{"series": "Adsorption of OHx on hydroxylated MgO(111), with 13.1 bridging OH per nm²", "what_changes": "the number of H", "about": "These values are gathered from the members' own records, and the series may have further members that aren't given here. A pair of members is compared in the methods that have both. The methods disagree on it if two put it in opposite orders, each by more than any stated margin, and it's otherwise too close to tell if one is within that margin. Signs are counted likewise. A percentage is null where the mean size is within the margin. Agreement between methods doesn't show that they're right.", "quantities": [{"quantity": "adsorption energy, in eV", "methods_and_checks": ["Plane-wave PAW DFT, with one adsorbate in a periodic slab's cell. A learned potential proposed the poses, r²SCAN+rVV10 relaxed the best, and the other functionals took its lowest structure, which they relaxed again on metals and left as it was elsewhere, so another form may be lower in them. Each value is for the lowest structure found in which the adsorbate stays whole, counted from the clean slab and the free adsorbate, and is negative for binding. A member that reacted in every start, or in effect in its lowest structure, is missing. Reactions weren't searched for and no barrier was calculated, so a member with no remark on a lower product may be only metastable too. Members can also differ in their cell, as each one's coverage shows, and unlike surfaces in their slab's thickness and in how fully they're ended."], "members": [{"member": "O", "note": "1.1 per nm²; O bonded to the surface's O at 1.50 Å, hydrogen-bonded; the search also met a lower product of a reaction, at -1.96 eV in r²SCAN+rVV10; its class is unchecked against measurements", "r²SCAN+rVV10": -0.9, "rev-vdW-DF2": -1.35, "RPBE-D3": -1.07, "HSE06-D3": -0.81, "ωB97M-V": -0.83}, {"member": "OH", "note": "1.1 per nm²; hydrogen-bonded; on a denser k-mesh than usual; this state may have a partly filled band, so its energy may depend more than usual on the coverage; its class is unchecked against measurements; its own record has a doubt", "r²SCAN+rVV10": -0.65, "rev-vdW-DF2": -1.14, "RPBE-D3": -0.96}, {"member": "H2O", "note": "1.1 per nm²; hydrogen-bonded; its class is unchecked against measurements", "r²SCAN+rVV10": -0.51, "rev-vdW-DF2": -0.47, "RPBE-D3": -0.5, "HSE06-D3": -0.49, "ωB97M-V": -0.45}], "agreement": {"margin": 0.05, "all methods": {"on_each_member's_sign": {"agree": 3, "disagree": 0}, "on_each_pair's_order": {"agree": 3, "disagree": 0}}, "rev-vdW-DF2 against r²SCAN+rVV10": {"on_each_member's_sign": {"agree": 3, "disagree": 0}, "on_each_pair's_order": {"agree": 3, "disagree": 0}, "mean_difference": -0.3, "mean_absolute_difference_as_percent_of_the_mean_size": 47.6, "mean_absolute_difference_in_changes_between_members_as_percent_of_their_mean_size": 135.9}, "RPBE-D3 against r²SCAN+rVV10": {"on_each_member's_sign": {"agree": 3, "disagree": 0}, "on_each_pair's_order": {"agree": 3, "disagree": 0}, "mean_difference": -0.157, "mean_absolute_difference_as_percent_of_the_mean_size": 23.8, "mean_absolute_difference_in_changes_between_members_as_percent_of_their_mean_size": 82.1}, "HSE06-D3 against r²SCAN+rVV10": {"on_each_member's_sign": {"agree": 2, "disagree": 0}, "on_each_pair's_order": {"agree": 1, "disagree": 0}, "mean_difference": 0.055, "mean_absolute_difference_as_percent_of_the_mean_size": 7.8, "mean_absolute_difference_in_changes_between_members_as_percent_of_their_mean_size": 17.9}, "ωB97M-V against r²SCAN+rVV10": {"on_each_member's_sign": {"agree": 2, "disagree": 0}, "on_each_pair's_order": {"agree": 1, "disagree": 0}, "mean_difference": 0.065, "mean_absolute_difference_as_percent_of_the_mean_size": 9.2, "mean_absolute_difference_in_changes_between_members_as_percent_of_their_mean_size": 2.6}}}]}